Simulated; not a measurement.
{"material": "P6₃mc CdS(11-20) on F-43m Li₂AgSb(110)", "family": "junctions of semiconductors and insulators", "design": {"substrate": "Li2AgSb", "film": "CdS", "fit": 1}, "method": "One abrupt interface between two stoichiometric slabs in vacuum, at 0 K, with the film strained to the substrate. Indices are on the axes of each space group's standard setting. Each crystal was relaxed beforehand in r²SCAN+rVV10 in VASP. The learned potential PET-MAD ranked its faces and endings, and with D3 chose the arrangement, and but for magnetic metals and some other magnets set the film's thinning and inner displacements and each slab's far face, which DFT holds as they are. r²SCAN+rVV10 in our DFT code (PAW, 480 eV, dipole correction) relaxed up to 6 Å on each side of the interface, and the same atoms of each slab alone, for up to three pairs of endings. The values are those of the pair with the highest work of separation less the cost of its two cuts, which is the potential's less what the bare slabs gain in DFT. Band edges are those of the unstrained bulk crystals in HSE06, plus any spin–orbit shift from r²SCAN in VASP, lined up by the atoms' potentials in each slab's middle, and followed to the interface along any field there.", "check_against_measurements": {"summary": "The valence offsets were compared with published measurements on 103 pairs, whatever face was measured, and the conduction offsets on 40, many of them derived from measured gaps. They were 0.91 and 0.93 eV off (root mean square). Half of the valence offsets were within 0.38 eV, but 19 missed by over 1 eV, and the worst by 3.9 eV. Sorted afterwards, those with a face that is said to be made neutral by a partly filled plane, or with a warning of a field, did no better than predicting no change, and those with a gap of over 6 eV were about 1.2 eV off. The work and the dipole are unchecked. About a fifth of the library was added after this comparison: most of its magnets, ordered alloys and semimetals, every crystal of over 24 atoms, and those with Pr, Nd or a noble gas.", "properties": {"valence offset": {"bar": "missed, with a mean error in a change of 0.92 eV, against a bar of 0.35 and 1.76 for predicting no change", "least_change_taken_as_resolved": "0.95 eV"}, "conduction offset": {"bar": "missed, with a mean error in a change of 0.70 eV, against a bar of 0.35 and 1.42 for predicting no change", "least_change_taken_as_resolved": "0.95 eV"}}}, "known_limit": "Our DFT code often warns that a k-mesh, which is shifted off Γ, lacks the crystal's symmetry. For 107 bulk crystals with that warning, the HSE06 gaps were within 0.1 eV of VASP's. Its effect on the slabs is untested.", "warnings": ["Nothing tests how far the two crystals would react in time, or whether this interface could be grown. Other faces, endings or oxygen contents can give very different values."], "caution": "Some of these results are doubtful; see the notes after them.", "substrate": {"formula": "Li2AgSb", "space_group": "F-43m", "lattice_lengths_A": [6.583, 6.583, 6.583], "face": "(110)", "cells_in_the_ending": 1, "outer_planes_before_relaxing": "Li₂AgSb, Li₂AgSb at 2.3 Å", "on_the_relaxed_bare_face": "each element's outermost atom lies at a depth of 0.0 Å for Sb, 0.1 Å for Li and 0.5 Å for Ag", "hse06_gap_eV": 0.67, "r2scan_rvv10_gap_without_spin_orbit_coupling_eV": 0.7, "spin_orbit_coupling_included": true, "bare_ionisation_energy_eV": 3.79, "bare_electron_affinity_eV": 3.12}, "film": {"formula": "CdS", "space_group": "P6_3mc", "lattice_lengths_A": [4.149, 4.149, 6.761], "face": "(11-20)", "cells_in_the_ending": 1, "outer_planes_before_relaxing": "Cd₂S₂, Cd₂S₂ at 2.1 Å", "on_the_relaxed_bare_face": "each element's outermost atom lies at a depth of 0.0 Å for S and 0.6 Å for Cd", "note": "The lattice lengths are the unstrained crystal's, and the bare levels the strained film's.", "hse06_gap_eV": 2.19, "r2scan_rvv10_gap_without_spin_orbit_coupling_eV": 1.59, "spin_orbit_coupling_included": true, "bare_ionisation_energy_eV": 6.6, "bare_electron_affinity_eV": 4.41}, "fit": "2 cells of CdS(11-20) on 3 of Li₂AgSb(110), with [0001] along [001], in 91.9 Å² and 192 atoms; the film is strained by −2.6% and −2.8% in the plane and +3.5% along its normal", "values": {"valence_offset_eV": -1.88, "conduction_offset_eV": -0.35, "work_of_separation_J_per_m2": 0.61, "shortest_distance_across_A": 2.27, "interface_dipole_eV": 0.94, "alignment": "staggered (type II), with the lower conduction edge in CdS and the higher valence edge in Li₂AgSb"}, "standard_errors": {"valence_offset_eV": 0.2, "conduction_offset_eV": 0.2, "interface_dipole_eV": 0.2}, "definitions": {"valence_offset_eV": "The film's valence edge less the substrate's.", "conduction_offset_eV": "The film's conduction edge less the substrate's.", "work_of_separation_J_per_m2": "The energy to part the interface into two relaxed slabs, with the film still strained.", "shortest_distance_across_A": "The shortest distance between an atom of the substrate and one of the film.", "interface_dipole_eV": "How far joining raises the film's levels against the substrate's, from where a common vacuum level puts them.", "standard_errors": "Rough allowances for tied endings, a field in a slab, charge in r²SCAN's bands or a semimetal's gap on the k-mesh. They aren't statistical, and leave out the method's own error."}, "search": ["the learned potential PET-MAD, with D3's dispersion, relaxed 32 placings, and has a work of separation of 0.69 J/m² for this one", "Li₂AgSb ends, before relaxing and in one cell of its face, in Li₂AgSb, Li₂AgSb at 2.3 Å", "CdS ends, before relaxing and in one cell of its face, in Cd₂S₂, Cd₂S₂ at 2.1 Å"], "other_endings": [], "bonding": "shortest distance across 2.27 Å (S–Li, the film's atom first); contacts within 1.17 times their covalent radii and 0.7 Å of both atoms' shortest: S–Li 5.4 per nm² at 2.27–2.50 Å, Cd–Ag 3.3 per nm² at 2.76–3.31 Å, Cd–Li 5.4 per nm² at 2.81–3.16 Å, S–Ag 1.1 per nm² at 2.81 Å, Cd–Sb 2.2 per nm² at 2.90–2.96 Å", "structure": {"cell_A": [[0.0, 6.583, 0.0], [-13.965, 0.0, 0.0], [0.0, 0.0, 56.0]], "symbols": "Li Li Ag Sb Li Li Ag Sb Li Li Ag Sb Li Li Ag Sb Li Li Ag Sb Li Li Ag Sb Li Li Ag Sb Li Li Ag Sb Li Li Ag Sb Li Li Ag Sb Li Li Ag Sb Li Li Ag Sb Li Li Ag Sb Li Li Ag Sb Li Li Ag Sb Li Li Ag Sb Li Li Ag Sb Li Li Ag Sb Li Li Ag Sb Li Li Ag Sb Li Li Ag Sb Li Li Ag Sb Li Li Ag Sb Li Li Ag Sb Li Li Ag Sb Li Li Ag Sb Li Li Ag Sb Li Li Ag Sb Li Li Ag Sb Li Li Ag Sb Cd Cd S S Cd Cd S S Cd Cd S S Cd Cd S S Cd Cd S S Cd Cd S S Cd Cd S S Cd Cd S S Cd Cd S S Cd Cd S S Cd Cd S S Cd Cd S S Cd Cd S S Cd Cd S S Cd Cd S S Cd Cd S S Cd Cd S S Cd Cd S S", "substrate_atoms": 120, "positions_from_the_learned_potential_A": [[-6.98, 3.53, 7.62], [-9.31, 1.51, 7.85], [-6.98, 6.36, 7.95], [-9.31, 4.94, 7.52], [-9.31, 6.46, 9.97], [-6.98, 4.83, 10.11], [-9.31, 3.37, 9.95], [-6.98, 1.7, 9.94], [-6.98, 3.29, 12.31], [-9.31, 1.65, 12.31], [-6.98, 0.0, 12.31], [-9.31, 4.94, 12.31], [-9.31, 6.58, 14.64], [-6.98, 4.94, 14.64], [-9.31, 3.29, 14.64], [-6.98, 1.65, 14.64], [-6.98, 3.29, 16.96], [-9.31, 1.65, 16.96], [-6.98, 0.0, 16.96], [-9.31, 4.94, 16.96], [-9.31, 0.0, 19.29], [-6.98, 4.94, 19.29], [-9.31, 3.29, 19.29], [-6.98, 1.65, 19.29], [-6.98, 3.29, 21.62], [-9.31, 1.65, 21.62], [-6.98, 0.0, 21.62], [-9.31, 4.94, 21.62], [-9.31, 0.0, 23.95], [-6.98, 4.94, 23.95], [-9.31, 3.29, 23.95], [-6.98, 1.65, 23.95], [-7.01, 3.36, 26.38], [-9.32, 1.35, 26.4], [-6.99, 6.52, 26.26], [-9.37, 4.97, 26.29], [-9.21, 0.33, 29.57], [-6.62, 5.26, 29.02], [-9.37, 3.07, 28.3], [-6.89, 1.7, 28.58], [-2.33, 3.53, 7.62], [-4.65, 1.51, 7.85], [-2.33, 6.36, 7.95], [-4.65, 4.94, 7.52], [-4.65, 6.46, 9.97], [-2.33, 4.83, 10.11], [-4.66, 3.37, 9.95], [-2.33, 1.7, 9.94], [-2.33, 3.29, 12.31], [-4.65, 1.65, 12.31], [-2.33, 0.0, 12.31], [-4.65, 4.94, 12.31], [-4.65, 6.58, 14.64], [-2.33, 4.94, 14.64], [-4.65, 3.29, 14.64], [-2.33, 1.65, 14.64], [-2.33, 3.29, 16.96], [-4.65, 1.65, 16.96], [-2.33, 0.0, 16.96], [-4.65, 4.94, 16.96], [-4.65, 0.0, 19.29], [-2.33, 4.94, 19.29], [-4.65, 3.29, 19.29], [-2.33, 1.65, 19.29], [-2.33, 3.29, 21.62], [-4.65, 1.65, 21.62], [-2.33, 0.0, 21.62], [-4.65, 4.94, 21.62], [-4.65, 0.0, 23.95], [-2.33, 4.94, 23.95], [-4.65, 3.29, 23.95], [-2.33, 1.65, 23.95], [-2.34, 3.32, 26.28], [-4.65, 1.42, 26.67], [-2.32, 6.49, 26.15], [-4.66, 4.97, 26.22], [-4.58, 1.33, 30.08], [-2.29, 5.15, 28.66], [-4.54, 3.51, 28.6], [-2.32, 1.59, 28.41], [-11.64, 3.53, 7.62], [-13.96, 1.51, 7.85], [-11.64, 6.36, 7.95], [-13.96, 4.94, 7.52], [-13.96, 6.46, 9.97], [-11.64, 4.83, 10.11], [-0.0, 3.37, 9.95], [-11.64, 1.7, 9.94], [-11.64, 3.29, 12.31], [0.0, 1.65, 12.31], [-11.64, 0.0, 12.31], [0.0, 4.94, 12.31], [0.0, 6.58, 14.64], [-11.64, 4.94, 14.64], [0.0, 3.29, 14.64], [-11.64, 1.65, 14.64], [-11.64, 3.29, 16.96], [0.0, 1.65, 16.96], [-11.64, 0.0, 16.96], [0.0, 4.94, 16.96], [0.0, 0.0, 19.29], [-11.64, 4.94, 19.29], [0.0, 3.29, 19.29], [-11.64, 1.65, 19.29], [-11.64, 3.29, 21.62], [0.0, 1.65, 21.62], [-11.64, 0.0, 21.62], [0.0, 4.94, 21.62], [0.0, 0.0, 23.95], [-11.64, 4.94, 23.95], [0.0, 3.29, 23.95], [-11.64, 1.65, 23.95], [-11.67, 3.15, 26.26], [-0.06, 1.44, 26.47], [-11.72, 0.01, 26.13], [-13.95, 4.93, 26.29], [-0.05, 0.15, 29.6], [-11.67, 5.0, 28.32], [-13.92, 3.13, 28.52], [-11.69, 1.46, 28.53], [-8.75, 2.52, 47.86], [-10.26, 5.81, 47.86], [-8.12, 4.8, 48.48], [-10.89, 1.51, 48.48], [-11.87, 2.17, 46.27], [-7.14, 5.46, 46.27], [-11.72, 4.71, 46.15], [-7.29, 1.42, 46.15], [-8.37, 2.2, 44.0], [-10.64, 5.49, 44.0], [-8.24, 4.73, 44.08], [-10.77, 1.44, 44.08], [-11.83, 2.17, 41.9], [-7.2, 5.46, 41.91], [-11.77, 4.7, 41.9], [-7.23, 1.41, 41.91], [-8.33, 2.17, 39.76], [-10.69, 5.46, 39.76], [-8.28, 4.7, 39.76], [-10.73, 1.41, 39.76], [-11.83, 2.17, 37.61], [-7.2, 5.46, 37.61], [-11.77, 4.7, 37.61], [-7.23, 1.41, 37.61], [-8.29, 2.23, 35.49], [-10.64, 5.5, 35.56], [-8.23, 4.76, 35.37], [-10.67, 1.44, 35.52], [-11.71, 2.25, 33.38], [-6.96, 5.48, 33.28], [-11.89, 4.77, 33.46], [-7.15, 1.43, 33.38], [-7.92, 2.41, 31.18], [-10.17, 5.75, 32.11], [-8.11, 4.95, 30.97], [-10.31, 1.54, 31.45], [-1.77, 2.52, 47.86], [-3.28, 5.81, 47.86], [-1.14, 4.8, 48.48], [-3.91, 1.51, 48.48], [-4.88, 2.17, 46.27], [-0.16, 5.46, 46.27], [-4.74, 4.71, 46.15], [-0.31, 1.42, 46.15], [-1.38, 2.2, 44.0], [-3.66, 5.49, 44.0], [-1.26, 4.73, 44.08], [-3.78, 1.44, 44.08], [-4.84, 2.17, 41.9], [-0.21, 5.46, 41.91], [-4.79, 4.7, 41.9], [-0.25, 1.41, 41.91], [-1.35, 2.17, 39.76], [-3.71, 5.46, 39.76], [-1.3, 4.7, 39.76], [-3.74, 1.41, 39.76], [-4.84, 2.17, 37.61], [-0.21, 5.46, 37.61], [-4.79, 4.7, 37.61], [-0.25, 1.41, 37.61], [-1.2, 2.17, 35.38], [-3.61, 5.38, 35.48], [-1.18, 4.72, 35.35], [-3.55, 1.32, 35.69], [-4.74, 2.02, 33.62], [-0.39, 5.59, 33.09], [-4.67, 4.51, 33.35], [-0.14, 1.53, 33.14], [-1.59, 2.33, 31.15], [-3.97, 5.0, 30.88], [-0.97, 4.78, 30.73], [-3.42, 0.79, 31.93]], "relaxed_positions_A": [[-6.98, 3.53, 7.62], [-9.31, 1.51, 7.85], [-6.98, 6.36, 7.95], [-9.31, 4.94, 7.52], [-9.31, 6.46, 9.97], [-6.98, 4.83, 10.11], [-9.31, 3.37, 9.95], [-6.98, 1.7, 9.94], [-6.98, 3.29, 12.31], [-9.31, 1.65, 12.31], [-6.98, 0.0, 12.31], [-9.31, 4.94, 12.31], [-9.31, 6.58, 14.64], [-6.98, 4.94, 14.64], [-9.31, 3.29, 14.64], [-6.98, 1.65, 14.64], [-6.98, 3.29, 16.96], [-9.31, 1.65, 16.96], [-6.98, 0.0, 16.96], [-9.31, 4.94, 16.96], [-9.31, 0.0, 19.29], [-6.98, 4.94, 19.29], [-9.31, 3.29, 19.29], [-6.98, 1.65, 19.29], [-6.98, 3.29, 21.62], [-9.31, 1.65, 21.62], [-6.98, 0.0, 21.62], [-9.31, 4.94, 21.62], [-9.31, 0.0, 23.95], [-6.98, 4.94, 23.95], [-9.31, 3.29, 23.95], [-6.98, 1.65, 23.95], [-7.0, 3.37, 26.41], [-9.35, 1.33, 26.45], [-7.0, 6.52, 26.28], [-9.36, 4.96, 26.27], [-9.28, 0.37, 29.58], [-6.58, 5.33, 29.07], [-9.37, 3.08, 28.34], [-6.89, 1.69, 28.6], [-2.33, 3.53, 7.62], [-4.65, 1.51, 7.85], [-2.33, 6.36, 7.95], [-4.65, 4.94, 7.52], [-4.65, 6.46, 9.97], [-2.33, 4.83, 10.11], [-4.66, 3.37, 9.95], [-2.33, 1.7, 9.94], [-2.33, 3.29, 12.31], [-4.65, 1.65, 12.31], [-2.33, 0.0, 12.31], [-4.65, 4.94, 12.31], [-4.65, 6.58, 14.64], [-2.33, 4.94, 14.64], [-4.65, 3.29, 14.64], [-2.33, 1.65, 14.64], [-2.33, 3.29, 16.96], [-4.65, 1.65, 16.96], [-2.33, 0.0, 16.96], [-4.65, 4.94, 16.96], [-4.65, 0.0, 19.29], [-2.33, 4.94, 19.29], [-4.65, 3.29, 19.29], [-2.33, 1.65, 19.29], [-2.33, 3.29, 21.62], [-4.65, 1.65, 21.62], [-2.33, 0.0, 21.62], [-4.65, 4.94, 21.62], [-4.65, 0.0, 23.95], [-2.33, 4.94, 23.95], [-4.65, 3.29, 23.95], [-2.33, 1.65, 23.95], [-2.35, 3.34, 26.31], [-4.65, 1.4, 26.73], [-2.31, 6.49, 26.16], [-4.66, 4.96, 26.21], [-4.56, 1.34, 30.1], [-2.32, 5.22, 28.71], [-4.52, 3.53, 28.61], [-2.31, 1.61, 28.4], [-11.64, 3.53, 7.62], [-13.96, 1.51, 7.85], [-11.64, 6.36, 7.95], [-13.96, 4.94, 7.52], [-13.96, 6.46, 9.97], [-11.64, 4.83, 10.11], [-0.0, 3.37, 9.95], [-11.64, 1.7, 9.94], [-11.64, 3.29, 12.31], [0.0, 1.65, 12.31], [-11.64, 0.0, 12.31], [0.0, 4.94, 12.31], [0.0, 6.58, 14.64], [-11.64, 4.94, 14.64], [0.0, 3.29, 14.64], [-11.64, 1.65, 14.64], [-11.64, 3.29, 16.96], [0.0, 1.65, 16.96], [-11.64, 0.0, 16.96], [0.0, 4.94, 16.96], [0.0, 0.0, 19.29], [-11.64, 4.94, 19.29], [0.0, 3.29, 19.29], [-11.64, 1.65, 19.29], [-11.64, 3.29, 21.62], [0.0, 1.65, 21.62], [-11.64, 0.0, 21.62], [0.0, 4.94, 21.62], [0.0, 0.0, 23.95], [-11.64, 4.94, 23.95], [0.0, 3.29, 23.95], [-11.64, 1.65, 23.95], [-11.66, 3.17, 26.28], [-0.04, 1.45, 26.52], [-11.7, -0.01, 26.11], [-13.95, 4.92, 26.27], [-0.02, 0.23, 29.67], [-11.69, 5.04, 28.36], [-13.93, 3.2, 28.58], [-11.71, 1.48, 28.48], [-8.75, 2.53, 47.89], [-10.26, 5.82, 47.89], [-8.12, 4.8, 48.51], [-10.89, 1.51, 48.51], [-11.86, 2.18, 46.3], [-7.14, 5.47, 46.31], [-11.72, 4.72, 46.18], [-7.29, 1.43, 46.18], [-8.37, 2.21, 44.03], [-10.64, 5.5, 44.03], [-8.24, 4.74, 44.11], [-10.76, 1.45, 44.11], [-11.82, 2.18, 41.94], [-7.2, 5.47, 41.94], [-11.77, 4.71, 41.94], [-7.23, 1.42, 41.94], [-8.33, 2.18, 39.79], [-10.69, 5.47, 39.79], [-8.28, 4.71, 39.79], [-10.72, 1.42, 39.79], [-11.82, 2.18, 37.64], [-7.2, 5.47, 37.65], [-11.77, 4.71, 37.64], [-7.23, 1.42, 37.64], [-8.29, 2.22, 35.5], [-10.64, 5.51, 35.59], [-8.24, 4.75, 35.42], [-10.68, 1.44, 35.55], [-11.73, 2.26, 33.41], [-6.97, 5.46, 33.3], [-11.89, 4.77, 33.5], [-7.13, 1.4, 33.42], [-7.9, 2.4, 31.22], [-10.16, 5.75, 32.15], [-8.11, 4.94, 30.99], [-10.28, 1.53, 31.52], [-1.77, 2.53, 47.89], [-3.28, 5.82, 47.89], [-1.14, 4.8, 48.51], [-3.9, 1.51, 48.51], [-4.88, 2.18, 46.3], [-0.16, 5.47, 46.31], [-4.73, 4.72, 46.18], [-0.31, 1.43, 46.18], [-1.38, 2.21, 44.03], [-3.66, 5.5, 44.03], [-1.26, 4.74, 44.11], [-3.78, 1.45, 44.11], [-4.84, 2.18, 41.94], [-0.21, 5.47, 41.94], [-4.79, 4.71, 41.94], [-0.25, 1.42, 41.94], [-1.35, 2.18, 39.79], [-3.7, 5.47, 39.79], [-1.3, 4.71, 39.79], [-3.74, 1.42, 39.79], [-4.84, 2.18, 37.64], [-0.21, 5.47, 37.65], [-4.79, 4.71, 37.64], [-0.25, 1.42, 37.64], [-1.19, 2.18, 35.39], [-3.6, 5.39, 35.51], [-1.17, 4.72, 35.37], [-3.53, 1.32, 35.73], [-4.72, 2.01, 33.66], [-0.38, 5.6, 33.1], [-4.67, 4.5, 33.4], [-0.15, 1.54, 33.15], [-1.65, 2.38, 31.18], [-4.04, 4.97, 30.92], [-0.89, 4.78, 30.71], [-3.4, 0.77, 31.97]], "largest_force_eV_per_A": 0.017}, "notes_on_the_results": {"warnings": ["The slab of Li₂AgSb carries a field, by which its levels are put 0.19 eV higher at the interface than in its middle. The values are less sure for that.", "In r²SCAN's narrower gaps the two crystals' bands overlap, so charge that passes between them may make the offsets too small.", "The joined cell has rearranged, moving an atom of Li in Li₂AgSb by 2.0 Å, and another search could end elsewhere."]}, "run_times": ["structure search with the learned potential PET-MAD and D3 (192 atoms): 214 s on 16 vCPUs (AMD EPYC).", "r²SCAN+rVV10 potentials and edges of a bulk crystal in our DFT code, 2 runs (4 atoms): 5 to 6 s each on 16 vCPUs (AMD EPYC, Intel Xeon).", "HSE06 band edges of a bulk crystal in our DFT code, 2 runs (4 atoms): 9 to 23 s each on 16 vCPUs (AMD EPYC, Intel Xeon).", "r²SCAN+rVV10 relaxation of a slab in our DFT code, 3 runs (72 to 192 atoms): 99 to 1,073 s each on 16 vCPUs (Intel Xeon).", "r²SCAN+rVV10 single point of a slab in our DFT code, 3 runs (72 to 192 atoms): 52 to 521 s each on 16 vCPUs (Intel Xeon)."]}